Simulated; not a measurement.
{"formula": "Ba4Cu2O7", "space_group": "P2_1/c", "property": "effective masses", "method": {"name": "r²SCAN without spin–orbit coupling or phonons, as the bare bands' conductivity masses, averaged over each edge's carriers at 300 K", "program": "The DFT code and BoltzTraP2 26.3.1"}, "notes": ["A carrier's mass is the harmonic mean over directions.", "The distance to the next band is the least at one k-point, among the states within 0.1 eV of the edge.", "Coordinates of k are in the reciprocal axes of the conventional cell.", "The remaining notes are on the crystal's structure and ground state.", "In our tests on oxides and fluorides of Cu or Ag that is beyond divalent, the gap in r²SCAN was typically 45 to 65% narrower than HSE06's, which may itself be too wide."], "caution": "Some of these results are doubtful; see the notes after them.", "values": {"electron_mass_mₑ": 7.5, "electron_masses_by_direction_mₑ": {"along b": 4.1, "at 10° from c": 9.5, "at 10° from the normal to the bc plane": 22}, "electron_density_of_states_mass_mₑ": 13, "effective_density_of_conduction_states_at_300_K_per_cm3": 1.1e+21, "conduction_bottom_at": "near k = (0.5, 0.39, 0)", "distance_to_the_next_conduction_band_eV": 0.0, "hole_mass_mₑ": 4.8, "hole_masses_by_direction_mₑ": {"along b": 3.4, "at 8° from a": 4.8, "at 8° from the normal to the ab plane": 8.2}, "hole_density_of_states_mass_mₑ": 8.8, "effective_density_of_valence_states_at_300_K_per_cm3": 6.6e+20, "valence_top_at": "near k = (0.12, 0.37, 0.38)", "distance_to_the_next_valence_band_eV": 0.0}, "structure": {"cell": {"a": 7.016, "b": 5.73, "c": 11.353, "beta": 113.91}, "sites": [["Ba", "4e", 0.2869, 0.2407, 0.9387], ["Ba", "4e", 0.2871, 0.7361, 0.7051], ["Cu", "4e", 0.0002, 0.7451, 0.3838], ["O", "2a", 0, 0, 0], ["O", "4e", -0.0001, 0.0201, 0.7232], ["O", "4e", 0.2938, 0.2399, 0.6851], ["O", "4e", 0.2943, 0.743, 0.9616]], "relaxed_in": "r²SCAN", "starting_structure": "a guess, made by putting other elements into another crystal's structure, and relaxing or resizing it with learned potentials"}, "ground_state": {"method": "r²SCAN", "program": "dft", "energy_above_hull_meV_per_atom": 0, "magnetic_order": "none"}, "notes_on_the_results": {"notes": ["The gap of these bands, 1.05 eV, is well under HSE06's with spin–orbit coupling, 2.15, but HSE06 can overstate the gaps of such compounds, so either may be the nearer."], "on_the_method": {"known_error": "We have no test on bands as narrow as its electrons' and holes', whose masses depend strongly on the functional, and whose real carriers often hop as small polarons."}}, "run_times": {"this_property": ["r²SCAN single point with band energies, 6 runs (26 atoms, 24 k-points): from 9 s (bands at 39 k-points) to 39 s (bands at 320 k-points) on 16 vCPUs (AMD EPYC), summing to 2.6 min.", "r²SCAN single point with band energies (26 atoms, 24 k-points, bands at 2 k-points): 12 s on 4 vCPUs (AMD EPYC).", "BoltzTraP2, band interpolation and Boltzmann transport (26 atoms, 14 bands, 557 irreducible k-points): 18 s on 4 vCPUs (AMD EPYC).", "Together these used 43 vCPU-minutes."]}}